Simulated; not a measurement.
{"series": "Ordered monolayers: R = octyl; bare Cu(100); 4.51 molecules per nm²", "what_changes": "the head", "about": "These values are gathered from the members' own records, and the series may have further members that aren't given here. A pair of members is compared in the methods that have both. The methods disagree on it if two put it in opposite orders, each by more than any stated margin, and it's otherwise too close to tell if one is within that margin. Signs are counted likewise. A percentage is null where the mean size is within the margin. Agreement between methods doesn't show that they're right.", "quantities": [{"quantity": "the energy of the equation, per molecule, in eV", "methods_and_checks": ["Plane-wave PAW DFT in VASP 6.6.1, at 0 K with no vibrations. rev-vdW-DF2 relaxed the structures, and r²SCAN+rVV10, optB88-vdW and BEEF-vdW are single points on those. These calculations missed our marks against measured monolayers, as their changes of work function are off by 69 to 87%, mostly too negative, and their energies are unchecked. A second, harder search of 55 random layers found a packing over 0.1 eV lower for 3 of them, by up to 0.3 eV (16%). It moved their changes of work function, which depend strongly on the packing, by about 0.14 eV (12%) on average, and by up to 1.6 eV."], "members": [{"member": "R–COOH → RCOO* + ½ H₂", "rev-vdW-DF2": -1.53, "r²SCAN+rVV10": -1.8, "optB88-vdW": -1.91, "BEEF-vdW": -1.14}, {"member": "R–C≡CH → RCC* + ½ H₂", "rev-vdW-DF2": -1.62, "r²SCAN+rVV10": -1.96, "optB88-vdW": -1.79, "BEEF-vdW": -0.98}, {"member": "R–NH₂ → RNH₂*", "note": "Not every molecule has a bond to the face, going by distances.", "rev-vdW-DF2": -1.26, "r²SCAN+rVV10": -1.34, "optB88-vdW": -1.54, "BEEF-vdW": -0.99}, {"member": "R–OH → RO* + ½ H₂", "rev-vdW-DF2": -1.02, "r²SCAN+rVV10": -1.23, "optB88-vdW": -1.34, "BEEF-vdW": -0.65}, {"member": "R–PO(OH)₂ → RPO₃* + H₂", "note": "This layer is overcrowded: in rev-vdW-DF2 that of 3.94 per nm², at -1.86 eV a molecule, is lower even per area.", "rev-vdW-DF2": -1.57, "r²SCAN+rVV10": -2.01, "optB88-vdW": -1.98, "BEEF-vdW": -1.01}, {"member": "R–PO(OH)₂ → RPO₃H* + ½ H₂", "rev-vdW-DF2": -2.33, "r²SCAN+rVV10": -2.67, "optB88-vdW": -2.75, "BEEF-vdW": -1.75}, {"member": "R–SH → RS* + ½ H₂", "rev-vdW-DF2": -2.01, "r²SCAN+rVV10": -2.3, "optB88-vdW": -2.22, "BEEF-vdW": -1.52}], "agreement": {"margin": 0.1, "all methods": {"on_each_member's_sign": {"agree": 7, "disagree": 0}, "on_each_pair's_order": {"agree": 16, "disagree": 2, "too_close_to_tell": 3}}, "r²SCAN+rVV10 against rev-vdW-DF2": {"on_each_member's_sign": {"agree": 7, "disagree": 0}, "on_each_pair's_order": {"agree": 18, "disagree": 0, "too_close_to_tell": 3}, "mean_difference": -0.281, "mean_absolute_difference_as_percent_of_the_mean_size": 17.4, "mean_absolute_difference_in_changes_between_members_as_percent_of_their_mean_size": 25.5}, "optB88-vdW against rev-vdW-DF2": {"on_each_member's_sign": {"agree": 7, "disagree": 0}, "on_each_pair's_order": {"agree": 18, "disagree": 0, "too_close_to_tell": 3}, "mean_difference": -0.313, "mean_absolute_difference_as_percent_of_the_mean_size": 19.3, "mean_absolute_difference_in_changes_between_members_as_percent_of_their_mean_size": 22.6}, "BEEF-vdW against rev-vdW-DF2": {"on_each_member's_sign": {"agree": 7, "disagree": 0}, "on_each_pair's_order": {"agree": 16, "disagree": 0, "too_close_to_tell": 5}, "mean_difference": 0.471, "mean_absolute_difference_as_percent_of_the_mean_size": 29.1, "mean_absolute_difference_in_changes_between_members_as_percent_of_their_mean_size": 30.8}}}, {"quantity": "the change of work function, in eV", "methods_and_checks": ["Plane-wave PAW DFT in VASP 6.6.1, at 0 K with no vibrations. rev-vdW-DF2 relaxed the structures, and r²SCAN+rVV10, optB88-vdW and BEEF-vdW are single points on those. These calculations missed our marks against measured monolayers, as their changes of work function are off by 69 to 87%, mostly too negative, and their energies are unchecked. A second, harder search of 55 random layers found a packing over 0.1 eV lower for 3 of them, by up to 0.3 eV (16%). It moved their changes of work function, which depend strongly on the packing, by about 0.14 eV (12%) on average, and by up to 1.6 eV."], "members": [{"member": "R–COOH → RCOO* + ½ H₂", "rev-vdW-DF2": -0.99, "r²SCAN+rVV10": -1.03, "optB88-vdW": -0.93, "BEEF-vdW": -0.81}, {"member": "R–C≡CH → RCC* + ½ H₂", "rev-vdW-DF2": -1.75, "r²SCAN+rVV10": -1.8, "optB88-vdW": -1.7, "BEEF-vdW": -1.63}, {"member": "R–NH₂ → RNH₂*", "note": "Not every molecule has a bond to the face, going by distances.", "rev-vdW-DF2": -1.67, "r²SCAN+rVV10": -1.71, "optB88-vdW": -1.63, "BEEF-vdW": -1.59}, {"member": "R–OH → RO* + ½ H₂", "rev-vdW-DF2": -1.53, "r²SCAN+rVV10": -1.54, "optB88-vdW": -1.48, "BEEF-vdW": -1.37}, {"member": "R–PO(OH)₂ → RPO₃* + H₂", "note": "This layer is overcrowded: in rev-vdW-DF2 that of 3.94 per nm², at -1.86 eV a molecule, is lower even per area.", "rev-vdW-DF2": -0.04, "r²SCAN+rVV10": 0.06, "optB88-vdW": 0.03, "BEEF-vdW": 0.21}, {"member": "R–PO(OH)₂ → RPO₃H* + ½ H₂", "rev-vdW-DF2": -0.85, "r²SCAN+rVV10": -0.87, "optB88-vdW": -0.79, "BEEF-vdW": -0.67}, {"member": "R–SH → RS* + ½ H₂", "rev-vdW-DF2": -1.92, "r²SCAN+rVV10": -1.98, "optB88-vdW": -1.85, "BEEF-vdW": -1.76}], "agreement": {"margin": 0.3, "all methods": {"on_each_member's_sign": {"agree": 6, "disagree": 0, "too_close_to_tell": 1}, "on_each_pair's_order": {"agree": 15, "disagree": 0, "too_close_to_tell": 6}}, "r²SCAN+rVV10 against rev-vdW-DF2": {"on_each_member's_sign": {"agree": 6, "disagree": 0, "too_close_to_tell": 1}, "on_each_pair's_order": {"agree": 15, "disagree": 0, "too_close_to_tell": 6}, "mean_difference": -0.0171, "mean_absolute_difference_as_percent_of_the_mean_size": 3.7, "mean_absolute_difference_in_changes_between_members_as_percent_of_their_mean_size": 7.1}, "optB88-vdW against rev-vdW-DF2": {"on_each_member's_sign": {"agree": 6, "disagree": 0, "too_close_to_tell": 1}, "on_each_pair's_order": {"agree": 15, "disagree": 0, "too_close_to_tell": 6}, "mean_difference": 0.0571, "mean_absolute_difference_as_percent_of_the_mean_size": 4.6, "mean_absolute_difference_in_changes_between_members_as_percent_of_their_mean_size": 1.7}, "BEEF-vdW against rev-vdW-DF2": {"on_each_member's_sign": {"agree": 6, "disagree": 0, "too_close_to_tell": 1}, "on_each_pair's_order": {"agree": 15, "disagree": 0, "too_close_to_tell": 6}, "mean_difference": 0.161, "mean_absolute_difference_as_percent_of_the_mean_size": 12.9, "mean_absolute_difference_in_changes_between_members_as_percent_of_their_mean_size": 8.0}}}]}